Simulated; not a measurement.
{"formula": "FrAl2F7", "space_group": "P2/m", "property": "Bader charges", "method": {"name": "r²SCAN, with Bader's analysis of the density", "program": "our DFT code", "known_error": "In our tests on over 100 crystals, our DFT code's and VASP's mean charges of an element differed by 0.01 e in the median, and by about 0.3 e at most, in perchlorates, where our DFT code's match a calculation with all the electrons."}, "notes": ["A Bader charge is not an oxidation state: in a salt it's usually smaller, and in an alloy it also counts how the atoms share the space.", "Our own script averages the atoms' charges, and gives any maximum of the density on a bond between two like atoms of a non-metal or metalloid to those atoms.", "The values leave out spin–orbit coupling.", "The remaining notes are on the crystal's structure and ground state.", "Nearly all the compounds of Fr from which the hull is built are copies of like elements' compounds, so a missing competing phase is likelier than usual.", "The gap of a halide in r²SCAN is typically 25 to 35% too narrow, by our tests."], "structure": {"cell": {"a": 5.819, "b": 3.673, "c": 7.378, "beta": 104.68}, "sites": [["Fr", "1a", 0, 0, 0], ["Al", "2n", 0.3149, 0.5, 0.5985], ["F", "1f", 0, 0.5, 0.5], ["F", "2m", 0.312, 0, 0.5867], ["F", "2n", 0.299, 0.5, 0.8267], ["F", "2n", 0.3586, 0.5, 0.3553]], "relaxed_in": "r²SCAN", "starting_structure": "a guess, made by putting other elements into another crystal's structure, with its cell estimated from like compounds, by learned potentials and a fit to DFT's volumes"}, "values": {"mean_charges_e": {"Fr": 0.96, "Al": 2.65, "F": -0.89}, "mean_basin_volumes_Å3": {"Fr": 39.5, "Al": 3.0, "F": 15.0}}, "ground_state": {"method": "r²SCAN", "program": "our DFT code", "energy_above_hull_meV_per_atom": 39, "magnetic_order": "none"}, "run_times": {"this_property": ["Our DFT code, r²SCAN single point with Bader charges (10 atoms, 240 k-points): 31 s on 4 vCPUs (Intel Xeon)."]}}